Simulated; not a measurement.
{"formula": "Ga2PoS4", "space_group": "I4/m", "property": "band gap", "method": {"name": "HSE06, without phonons or spin–orbit coupling, but for the values that name the coupling", "program": "dft", "known_error": "In our tests on 150 semiconductors to which it gave 1 to 4 eV, HSE06 missed the measured gap by 0.3 eV on average, and was up to about 1 eV too narrow in ionic ones."}, "notes": ["HSE06's band edges were sought on its k-mesh, at points where the ground state's bands lie at or near their edges, and where its own levels pointed to a narrower gap. So a place that symmetry doesn't fix is usually taken from those bands, and is only rough.", "The change that spin–orbit coupling makes to the gap is from HSE06 made self-consistent with it.", "In our tests on 16 gaps under 4 eV, HSE06 with the coupling was 0.2 eV narrower than measured on average, and it can be 1 eV narrower in an ionic crystal.", "Coordinates of k are in the reciprocal axes of the conventional cell.", "The remaining notes are on the crystal's structure and ground state.", "Nearly all the compounds of Po from which the hull is built are copies of like elements' compounds, so a missing competing phase is likelier than usual."], "values": {"band_gap_eV": 2.53, "gap_type": "indirect", "valence_top_at": "near k = (0, 0, 0.49)", "conduction_bottom_at": "near k = (0.23, 0.19, 0)", "least_direct_gap_eV": 2.88, "least_direct_gap_at": "near k = (0.31, 0.23, 0)", "band_gap_with_spin_orbit_eV": 2.71, "least_direct_gap_with_spin_orbit_eV": 3.07}, "structure": {"cell": {"a": 7.518, "c": 6.154}, "sites": [["Ga", "4d", 0, 0.5, 0.25], ["Po", "2a", 0, 0, 0], ["S", "8h", 0.155, 0.3341, 0]], "relaxed_in": "r²SCAN", "starting_structure": "a guess, made by putting other elements into another crystal's structure, with its cell estimated from like compounds, by learned potentials and a fit to DFT's volumes"}, "ground_state": {"method": "r²SCAN", "program": "dft", "energy_above_hull_meV_per_atom": 0, "band_gap_eV": 2.01, "band_gap_with_spin_orbit_eV": 2.1, "magnetic_order": "none"}, "run_times": {"this_property": ["HSE06 single point with band energies, 2 runs (7 atoms): 7 s (3×3×3 k-mesh, bands at 4 k-points) and 16 s (45 k-points, bands at 10 k-points) on 16 vCPUs.", "HSE06+SOC single point with band energies (7 atoms, 3×3×3 k-mesh, bands at 4 k-points): 1.7 min on 16 vCPUs (Intel Xeon).", "Together these used 33 vCPU-minutes."]}}